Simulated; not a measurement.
{"series": "Interstitial S at the 1/2⟨111⟩ edge dislocation in bcc elements", "what_changes": "the host", "about": "These values are gathered from the members' own records, and the series may have further members that aren't given here. A pair of members is compared in the methods that have both. The methods disagree on it if two put it in opposite orders, each by more than any stated margin, and it's otherwise too close to tell if one is within that margin. Signs are counted likewise. A percentage is null where the mean size is within the margin. Agreement between methods doesn't show that they're right.", "quantities": [{"quantity": "the binding energy at the best place found, in eV (positive for attraction)", "methods_and_checks": ["Plane-wave PAW DFT, on periodic arrays of dislocations 1 to 4 nm apart. PBEsol relaxed the structures, or RPBE those of Fe, Co and Ni, and the other methods are single points. This kind of calculation narrowly missed its check against measurements. r²SCAN gave 9 of 13 bindings within a factor of 1.5 (median error 18%), while H in Al, N in Fe, O in Ta and Ag in Al were 36 to 70% too weak. Differences between like cases had 13 of 16 signs right, but a median error of 53%, where 50% was allowed. That covers only the hosts Al, Fe, Ni, Cu, Ag, Ta and W."], "members": [{"member": "Nb", "PBEsol": 1.36, "r²SCAN": 1.16, "RPBE": 1.19}, {"member": "Mo", "PBEsol": 4.68, "r²SCAN": 4.72, "RPBE": 4.4}, {"member": "Ta", "PBEsol": 1.57, "r²SCAN": 1.4, "RPBE": 1.37}, {"member": "W", "PBEsol": 6.16, "r²SCAN": 6.38, "RPBE": 5.94}], "agreement": {"margin": 0.03, "all methods": {"on_each_member's_sign": {"agree": 4, "disagree": 0}, "on_each_pair's_order": {"agree": 6, "disagree": 0}}, "r²SCAN against PBEsol": {"on_each_member's_sign": {"agree": 4, "disagree": 0}, "on_each_pair's_order": {"agree": 6, "disagree": 0}, "mean_difference": -0.0275, "mean_absolute_difference_as_percent_of_the_mean_size": 4.6, "mean_absolute_difference_in_changes_between_members_as_percent_of_their_mean_size": 8.4}, "RPBE against PBEsol": {"on_each_member's_sign": {"agree": 4, "disagree": 0}, "on_each_pair's_order": {"agree": 6, "disagree": 0}, "mean_difference": -0.217, "mean_absolute_difference_as_percent_of_the_mean_size": 6.3, "mean_absolute_difference_in_changes_between_members_as_percent_of_their_mean_size": 2.0}}}]}